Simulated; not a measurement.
{"material": "I-42d ZnSnAs₂(101) on P6₃/mmc MoSe₂(0001)", "family": "junctions of semiconductors and insulators", "design": {"substrate": "MoSe2", "film": "ZnSnAs2", "fit": 1}, "method": "One abrupt interface between two stoichiometric slabs in vacuum, at 0 K, with the film strained to the substrate. Indices are on the axes of each space group's standard setting. Each crystal was relaxed beforehand in r²SCAN+rVV10 in VASP. The learned potential PET-MAD ranked its faces and endings, and with D3 chose the arrangement, and but for magnetic metals and some other magnets set the film's thinning and inner displacements and each slab's far face, which DFT holds as they are. r²SCAN+rVV10 in our DFT code (PAW, 480 eV, dipole correction) relaxed up to 6 Å on each side of the interface, and the same atoms of each slab alone, for up to three pairs of endings. The values are those of the pair with the highest work of separation less the cost of its two cuts, which is the potential's less what the bare slabs gain in DFT. Band edges are those of the unstrained bulk crystals in HSE06, plus any spin–orbit shift from r²SCAN in VASP, lined up by the atoms' potentials in each slab's middle, and followed to the interface along any field there.", "check_against_measurements": {"summary": "The valence offsets were compared with published measurements on 103 pairs, whatever face was measured, and the conduction offsets on 40, many of them derived from measured gaps. They were 0.91 and 0.93 eV off (root mean square). Half of the valence offsets were within 0.38 eV, but 19 missed by over 1 eV, and the worst by 3.9 eV. Sorted afterwards, those with a face that is said to be made neutral by a partly filled plane, or with a warning of a field, did no better than predicting no change, and those with a gap of over 6 eV were about 1.2 eV off. The work and the dipole are unchecked. About a fifth of the library was added after this comparison: most of its magnets, ordered alloys and semimetals, every crystal of over 24 atoms, and those with Pr, Nd or a noble gas.", "properties": {"valence offset": {"bar": "missed, with a mean error in a change of 0.92 eV, against a bar of 0.35 and 1.76 for predicting no change", "least_change_taken_as_resolved": "0.95 eV"}, "conduction offset": {"bar": "missed, with a mean error in a change of 0.70 eV, against a bar of 0.35 and 1.42 for predicting no change", "least_change_taken_as_resolved": "0.95 eV"}}}, "known_limit": "Our DFT code often warns that a k-mesh, which is shifted off Γ, lacks the crystal's symmetry. For 107 bulk crystals with that warning, the HSE06 gaps were within 0.1 eV of VASP's. Its effect on the slabs is untested.", "warnings": ["Nothing tests how far the two crystals would react in time, or whether this interface could be grown. Other faces, endings or oxygen contents can give very different values."], "caution": "Some of these results are doubtful; see the notes after them.", "substrate": {"formula": "MoSe2", "space_group": "P6_3/mmc", "lattice_lengths_A": [3.31, 3.31, 13.126], "face": "(0001)", "cells_in_the_ending": 1, "outer_planes_before_relaxing": "Se, Mo at 1.7 Å", "on_the_relaxed_bare_face": "each element's outermost atom lies at a depth of 0.0 Å for Se and 1.7 Å for Mo", "hse06_gap_eV": 1.4, "r2scan_rvv10_gap_without_spin_orbit_coupling_eV": 1.0, "spin_orbit_coupling_included": true, "bare_ionisation_energy_eV": 5.4, "bare_electron_affinity_eV": 4.0}, "film": {"formula": "ZnSnAs2", "space_group": "I-42d", "lattice_lengths_A": [5.851, 5.851, 11.709], "face": "(101)", "cells_in_the_ending": 2, "outer_planes_before_relaxing": "Zn, As at 0.7 Å, Zn at 1.3 Å, As₂ at 1.8 Å", "on_the_relaxed_bare_face": "each element's outermost atom lies at a depth of 0.0 Å for As, 0.6 Å for Zn and 2.2 Å for Sn", "note": "The lattice lengths are the unstrained crystal's, and the bare levels the strained film's.", "hse06_gap_eV": 0.64, "r2scan_rvv10_gap_without_spin_orbit_coupling_eV": 0.35, "spin_orbit_coupling_included": true, "bare_ionisation_energy_eV": 5.02, "bare_electron_affinity_eV": 4.38}, "fit": "2 cells of ZnSnAs₂(101) on 8 of MoSe₂(0001), with [010] along [1-100], in 75.9 Å² and 176 atoms; the film is strained by +1.1% and −2.0% in the plane and +0.7% along its normal", "values": {"valence_offset_eV": 0.34, "conduction_offset_eV": -0.42, "work_of_separation_J_per_m2": 0.22, "shortest_distance_across_A": 3.15, "interface_dipole_eV": -0.04, "alignment": "straddling (type I), with the lower conduction edge in ZnSnAs₂ and the higher valence edge in ZnSnAs₂"}, "standard_errors": {}, "definitions": {"valence_offset_eV": "The film's valence edge less the substrate's.", "conduction_offset_eV": "The film's conduction edge less the substrate's.", "work_of_separation_J_per_m2": "The energy to part the interface into two relaxed slabs, with the film still strained.", "shortest_distance_across_A": "The shortest distance between an atom of the substrate and one of the film.", "interface_dipole_eV": "How far joining raises the film's levels against the substrate's, from where a common vacuum level puts them."}, "search": ["the learned potential PET-MAD, with D3's dispersion, relaxed 32 placings, and has a work of separation of 0.23 J/m² for this one", "MoSe₂ ends, before relaxing and in one cell of its face, in Se, Mo at 1.7 Å", "ZnSnAs₂(101) is made neutral by a partly filled outer plane, and ends, before relaxing and in 2 cells of its face, in Zn, As at 0.7 Å, Zn at 1.3 Å, As₂ at 1.8 Å"], "other_endings": [], "bonding": "shortest distance across 3.15 Å (As–Se, the film's atom first); contacts within 1.17 times their covalent radii and 0.7 Å of both atoms' shortest: none", "structure": {"cell_A": [[0.0, 5.733, 0.0], [-13.24, 0.0, 0.0], [0.0, 0.0, 67.2]], "symbols": "Se Mo Se Se Mo Se Se Mo Se Se Mo Se Se Mo Se Se Mo Se Se Mo Se Se Mo Se Se Mo Se Se Mo Se Se Mo Se Se Mo Se Se Mo Se Se Mo Se Se Mo Se Se Mo Se Se Mo Se Se Mo Se Se Mo Se Se Mo Se Se Mo Se Se Mo Se Se Mo Se Se Mo Se Se Mo Se Se Mo Se Se Mo Se Se Mo Se Se Mo Se Se Mo Se Se Mo Se Se Mo Se Zn As Zn As As Sn Sn As As Sn Sn As As Zn Zn As As Zn Zn As As Sn Sn As As Sn Sn As As Zn Zn As As Zn Zn As As Sn Sn As As Sn Sn As As Zn Zn As As Zn Zn As As Sn Sn As As Sn Sn As As Zn Zn As As Zn Zn As As Sn Sn As As Sn Sn As As Zn As Zn", "substrate_atoms": 96, "positions_from_the_learned_potential_A": [[-8.27, 0.96, 7.52], [-9.93, 1.91, 9.17], [-8.27, 0.95, 10.82], [-9.93, 1.91, 14.1], [-8.27, 0.96, 15.76], [-9.93, 1.91, 17.42], [-8.27, 0.96, 20.67], [-9.93, 1.91, 22.33], [-8.27, 0.96, 23.99], [-9.95, 1.91, 27.23], [-8.28, 0.95, 28.88], [-9.94, 1.94, 30.5], [-9.93, 3.82, 7.52], [-11.58, 4.78, 9.17], [-9.93, 3.82, 10.82], [-11.58, 4.78, 14.1], [-9.93, 3.82, 15.76], [-11.58, 4.78, 17.42], [-9.93, 3.82, 20.67], [-11.58, 4.78, 22.33], [-9.93, 3.82, 23.99], [-11.61, 4.78, 27.23], [-9.94, 3.84, 28.86], [-11.59, 4.77, 30.54], [-4.96, 0.96, 7.52], [-6.62, 1.91, 9.17], [-4.96, 0.95, 10.82], [-6.62, 1.91, 14.1], [-4.96, 0.96, 15.76], [-6.62, 1.91, 17.42], [-4.96, 0.96, 20.67], [-6.62, 1.91, 22.33], [-4.96, 0.96, 23.99], [-6.61, 1.9, 27.24], [-4.97, 0.95, 28.92], [-6.65, 1.91, 30.56], [-6.62, 3.82, 7.52], [-8.27, 4.78, 9.17], [-6.62, 3.82, 10.82], [-8.27, 4.78, 14.1], [-6.62, 3.82, 15.76], [-8.27, 4.78, 17.42], [-6.62, 3.82, 20.67], [-8.27, 4.78, 22.33], [-6.62, 3.82, 23.99], [-8.27, 4.77, 27.22], [-6.62, 3.81, 28.89], [-8.28, 4.77, 30.52], [-1.65, 0.96, 7.52], [-3.31, 1.91, 9.17], [-1.65, 0.95, 10.82], [-3.31, 1.91, 14.1], [-1.66, 0.96, 15.76], [-3.31, 1.91, 17.42], [-1.66, 0.96, 20.67], [-3.31, 1.91, 22.33], [-1.66, 0.96, 23.99], [-3.32, 1.91, 27.28], [-1.66, 0.95, 28.93], [-3.32, 1.9, 30.59], [-3.31, 3.82, 7.52], [-4.96, 4.78, 9.17], [-3.31, 3.82, 10.82], [-4.96, 4.78, 14.1], [-3.31, 3.82, 15.76], [-4.96, 4.78, 17.42], [-3.31, 3.82, 20.67], [-4.96, 4.78, 22.33], [-3.31, 3.82, 23.99], [-4.96, 4.78, 27.27], [-3.32, 3.82, 28.93], [-4.99, 4.77, 30.58], [-11.58, 0.96, 7.52], [-13.24, 1.91, 9.17], [-11.58, 0.95, 10.82], [0.0, 1.91, 14.1], [-11.58, 0.96, 15.76], [0.0, 1.91, 17.42], [-11.58, 0.96, 20.67], [0.0, 1.91, 22.33], [-11.58, 0.96, 23.99], [-0.03, 1.91, 27.25], [-11.61, 0.95, 28.89], [-13.23, 1.91, 30.57], [-13.24, 3.82, 7.52], [-1.65, 4.78, 9.17], [-13.24, 3.82, 10.82], [-1.66, 4.78, 14.1], [0.0, 3.82, 15.76], [-1.66, 4.78, 17.42], [0.0, 3.82, 20.67], [-1.66, 4.78, 22.33], [0.0, 3.82, 23.99], [-1.68, 4.78, 27.27], [-0.02, 3.82, 28.9], [-1.66, 4.77, 30.58], [-4.17, 4.78, 59.14], [-2.64, 3.14, 59.68], [-0.98, 4.36, 58.41], [-5.67, 0.65, 58.31], [-12.05, 3.21, 58.4], [-3.52, 1.96, 57.52], [-10.23, 4.49, 57.09], [-8.07, 3.15, 57.08], [-1.55, 0.35, 56.81], [-6.2, 4.83, 56.24], [-12.8, 1.93, 56.22], [-4.15, 3.39, 55.4], [-10.71, 0.59, 55.36], [-2.23, 4.79, 54.86], [-8.74, 2.04, 54.94], [-6.84, 0.68, 54.23], [-0.22, 3.53, 54.23], [-4.86, 1.96, 53.57], [-11.48, 4.82, 53.57], [-2.95, 0.52, 53.03], [-9.57, 3.38, 53.03], [-0.9, 1.96, 52.26], [-7.52, 4.82, 52.26], [-5.54, 3.24, 51.6], [-12.16, 0.37, 51.6], [-3.56, 4.81, 50.94], [-10.18, 1.95, 50.94], [-1.5, 3.39, 50.16], [-8.12, 0.53, 50.16], [-12.82, 4.82, 49.62], [-6.2, 1.95, 49.62], [-4.2, 0.67, 48.97], [-10.82, 3.54, 48.97], [-2.21, 1.96, 48.31], [-8.83, 4.82, 48.31], [-0.3, 0.52, 47.76], [-6.92, 3.38, 47.76], [-11.49, 1.96, 47.0], [-4.87, 4.82, 47.0], [-2.9, 3.24, 46.33], [-9.52, 0.37, 46.33], [-0.91, 4.81, 45.67], [-7.53, 1.95, 45.67], [-12.09, 3.39, 44.9], [-5.47, 0.53, 44.9], [-10.17, 4.82, 44.35], [-3.55, 1.95, 44.35], [-1.55, 0.67, 43.7], [-8.17, 3.54, 43.7], [-12.81, 1.96, 43.04], [-6.19, 4.82, 43.04], [-10.9, 0.52, 42.5], [-4.28, 3.38, 42.5], [-8.85, 1.96, 41.73], [-2.23, 4.82, 41.73], [-0.25, 3.24, 41.06], [-6.87, 0.37, 41.06], [-11.5, 4.81, 40.4], [-4.88, 1.95, 40.4], [-9.45, 3.39, 39.63], [-2.83, 0.53, 39.63], [-7.52, 4.82, 39.08], [-0.9, 1.95, 39.08], [-12.18, 0.66, 38.43], [-5.55, 3.54, 38.43], [-10.17, 1.92, 37.82], [-3.64, 4.91, 37.72], [-8.23, 0.54, 37.29], [-1.67, 3.45, 37.29], [-6.17, 1.96, 36.43], [-12.84, 4.82, 36.41], [-10.85, 3.22, 35.88], [-4.33, 0.27, 35.58], [-8.82, 4.77, 35.22], [-2.17, 1.64, 35.53], [-6.66, 3.53, 34.36], [-0.36, 0.35, 34.22], [-11.47, 1.53, 34.29], [-9.74, 0.3, 33.16], [-8.11, 1.91, 33.5]], "relaxed_positions_A": [[-8.27, 0.96, 7.52], [-9.93, 1.91, 9.17], [-8.27, 0.95, 10.82], [-9.93, 1.91, 14.1], [-8.27, 0.96, 15.76], [-9.93, 1.91, 17.42], [-8.27, 0.96, 20.67], [-9.93, 1.91, 22.33], [-8.27, 0.96, 23.99], [-9.95, 1.91, 27.21], [-8.29, 0.95, 28.87], [-9.95, 1.94, 30.49], [-9.93, 3.82, 7.52], [-11.58, 4.78, 9.17], [-9.93, 3.82, 10.82], [-11.58, 4.78, 14.1], [-9.93, 3.82, 15.76], [-11.58, 4.78, 17.42], [-9.93, 3.82, 20.67], [-11.58, 4.78, 22.33], [-9.93, 3.82, 23.99], [-11.61, 4.78, 27.2], [-9.94, 3.84, 28.84], [-11.6, 4.78, 30.52], [-4.96, 0.96, 7.52], [-6.62, 1.91, 9.17], [-4.96, 0.95, 10.82], [-6.62, 1.91, 14.1], [-4.96, 0.96, 15.76], [-6.62, 1.91, 17.42], [-4.96, 0.96, 20.67], [-6.62, 1.91, 22.33], [-4.96, 0.96, 23.99], [-6.62, 1.9, 27.22], [-4.98, 0.94, 28.9], [-6.65, 1.91, 30.54], [-6.62, 3.82, 7.52], [-8.27, 4.78, 9.17], [-6.62, 3.82, 10.82], [-8.27, 4.78, 14.1], [-6.62, 3.82, 15.76], [-8.27, 4.78, 17.42], [-6.62, 3.82, 20.67], [-8.27, 4.78, 22.33], [-6.62, 3.82, 23.99], [-8.27, 4.78, 27.2], [-6.63, 3.82, 28.87], [-8.28, 4.77, 30.51], [-1.65, 0.96, 7.52], [-3.31, 1.91, 9.17], [-1.65, 0.95, 10.82], [-3.31, 1.91, 14.1], [-1.66, 0.96, 15.76], [-3.31, 1.91, 17.42], [-1.66, 0.96, 20.67], [-3.31, 1.91, 22.33], [-1.66, 0.96, 23.99], [-3.32, 1.91, 27.25], [-1.67, 0.95, 28.9], [-3.32, 1.9, 30.56], [-3.31, 3.82, 7.52], [-4.96, 4.78, 9.17], [-3.31, 3.82, 10.82], [-4.96, 4.78, 14.1], [-3.31, 3.82, 15.76], [-4.96, 4.78, 17.42], [-3.31, 3.82, 20.67], [-4.96, 4.78, 22.33], [-3.31, 3.82, 23.99], [-4.96, 4.78, 27.23], [-3.32, 3.82, 28.9], [-4.99, 4.77, 30.56], [-11.58, 0.96, 7.52], [-13.24, 1.91, 9.17], [-11.58, 0.95, 10.82], [0.0, 1.91, 14.1], [-11.58, 0.96, 15.76], [0.0, 1.91, 17.42], [-11.58, 0.96, 20.67], [0.0, 1.91, 22.33], [-11.58, 0.96, 23.99], [-0.03, 1.91, 27.22], [-11.61, 0.96, 28.87], [-13.24, 1.91, 30.54], [-13.24, 3.82, 7.52], [-1.65, 4.78, 9.17], [-13.24, 3.82, 10.82], [-1.66, 4.78, 14.1], [0.0, 3.82, 15.76], [-1.66, 4.78, 17.42], [0.0, 3.82, 20.67], [-1.66, 4.78, 22.33], [0.0, 3.82, 23.99], [-1.68, 4.78, 27.23], [-0.02, 3.82, 28.87], [-1.66, 4.77, 30.55], [-4.17, 4.79, 59.16], [-2.63, 3.14, 59.71], [-0.97, 4.36, 58.43], [-5.67, 0.65, 58.33], [-12.05, 3.21, 58.42], [-3.51, 1.96, 57.55], [-10.23, 4.5, 57.11], [-8.06, 3.15, 57.1], [-1.54, 0.36, 56.83], [-6.2, 4.84, 56.26], [-12.8, 1.93, 56.24], [-4.15, 3.4, 55.43], [-10.71, 0.6, 55.38], [-2.23, 4.8, 54.88], [-8.74, 2.05, 54.96], [-6.83, 0.68, 54.25], [-0.22, 3.53, 54.25], [-4.86, 1.96, 53.6], [-11.48, 4.83, 53.6], [-2.94, 0.52, 53.05], [-9.56, 3.39, 53.05], [-0.9, 1.96, 52.29], [-7.52, 4.83, 52.29], [-5.54, 3.24, 51.62], [-12.16, 0.38, 51.62], [-3.55, 4.82, 50.96], [-10.17, 1.95, 50.96], [-1.5, 3.4, 50.19], [-8.12, 0.53, 50.19], [-12.81, 4.82, 49.64], [-6.19, 1.96, 49.64], [-4.2, 0.68, 48.99], [-10.82, 3.55, 48.99], [-2.21, 1.96, 48.33], [-8.83, 4.83, 48.33], [-0.3, 0.52, 47.79], [-6.92, 3.39, 47.79], [-11.49, 1.96, 47.02], [-4.87, 4.83, 47.02], [-2.9, 3.24, 46.35], [-9.52, 0.38, 46.35], [-0.91, 4.82, 45.69], [-7.53, 1.95, 45.69], [-12.09, 3.4, 44.92], [-5.47, 0.53, 44.92], [-10.17, 4.82, 44.37], [-3.55, 1.96, 44.37], [-1.55, 0.68, 43.72], [-8.17, 3.55, 43.72], [-12.81, 1.96, 43.06], [-6.19, 4.83, 43.06], [-10.89, 0.52, 42.52], [-4.27, 3.39, 42.52], [-8.85, 1.96, 41.75], [-2.23, 4.83, 41.75], [-0.25, 3.24, 41.09], [-6.87, 0.38, 41.09], [-11.5, 4.82, 40.43], [-4.88, 1.95, 40.43], [-9.44, 3.4, 39.65], [-2.82, 0.53, 39.65], [-7.52, 4.82, 39.11], [-0.9, 1.96, 39.11], [-12.18, 0.66, 38.45], [-5.54, 3.54, 38.44], [-10.17, 1.92, 37.85], [-3.63, 4.92, 37.73], [-8.23, 0.54, 37.29], [-1.67, 3.46, 37.3], [-6.17, 1.96, 36.45], [-12.82, 4.81, 36.45], [-10.84, 3.23, 35.9], [-4.32, 0.27, 35.56], [-8.83, 4.78, 35.23], [-2.15, 1.61, 35.59], [-6.66, 3.54, 34.39], [-0.34, 0.34, 34.25], [-11.46, 1.52, 34.32], [-9.74, 0.29, 33.16], [-8.09, 1.91, 33.48]], "largest_force_eV_per_A": 0.034}, "notes_on_the_results": {"warnings": ["ZnSnAs₂'s bare levels, and so the dipole, are those of its partly filled plane, and may be far from a real surface's. So may the line-up, where the crystals hardly bond.", "Alone, the slab of ZnSnAs₂ has rearranged, moving an atom of Zn by 1.2 Å, much as in the joined cell. Its bare levels are that slab's, and the work is measured against it."]}, "run_times": ["structure search with the learned potential PET-MAD and D3 (176 atoms): 252 s on 16 vCPUs (AMD EPYC).", "r²SCAN+rVV10 potentials and edges of a bulk crystal in our DFT code, 2 runs (6 to 8 atoms): 5 to 6 s each on 16 vCPUs (AMD EPYC).", "HSE06 band edges of a bulk crystal in our DFT code, 2 runs (6 to 8 atoms): 9 s each on 16 vCPUs (AMD EPYC).", "r²SCAN+rVV10 relaxation of a slab in our DFT code, 3 runs (80 to 176 atoms): 151 to 667 s each on 16 vCPUs (AMD EPYC, Intel Xeon).", "r²SCAN+rVV10 single point of a slab in our DFT code, 3 runs (80 to 176 atoms): 64 to 481 s each on 16 vCPUs (AMD EPYC, Intel Xeon)."]}